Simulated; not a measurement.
{"property": "how strain changes a point defect's energies", "host": "wurtzite BeO", "formula": "BeO", "defect": "a vacancy of Be paired with a vacancy of O", "symbol": "v_Be–v_O", "method": "Plane-wave PAW DFT, in a supercell of 300 sites with one k-point at Γ, Gaussian smearing of 0.01 eV and no symmetry, at 0 K and without vibrations, dispersion or spin–orbit coupling. Each charge starts from its own lowest site, structure and spin, which a search of many sites, rebonded shapes and random moves had found in r²SCAN and HSE06, without strain and with an older build. HSE06 relaxed the atoms to 0.005 eV/Å without strain, and to 0.01 at each strain of the series. DD-r²SCAN and r²SCAN each moved the atoms again, without strain. Each method has its own lattice and elastic constants, and its cutoff's middle is 510 eV in HSE06, 570 eV in DD-r²SCAN and 570 eV in r²SCAN. DD-r²SCAN is a dielectric-dependent global hybrid on r²SCAN, whose 33.8% of exact exchange is the inverse of r²SCAN's optical permittivity. G₀W₀ gives only the slope of the host's gap, on r²SCAN's orbitals and lattice and among 6×6×4 k-points. Each relaxed cell was searched for lower electronic states, with an open shell's net spin held. A strained one starts from the unstrained structure and magnetic order, so another form may come lower under strain. Dipoles come from the stress less the perfect supercell's, averaged over the defect's own symmetry. Charged formation energies have Kumagai and Oba's correction, with r²SCAN's static permittivity and its slope in the strain. Their dipoles take the band edge's own slope, in place of the program's estimated offset.", "known_error": "Against measurements, and as a share of their mean size, HSE06 missed the volumes of 12 dopants in Si, Ge, GaAs and diamond by 20% on average, the pressure shifts of 16 levels in Si, Ge, GaAs and InP by 19%, and the traceless dipoles of 6 defects in Si and diamond by 26%, with every clear sign right. Most of those levels' shifts are largely the band's own. No other host was checked, and so no oxide or nitride.", "definitions": "Strain and stress are positive in tension. The conventional cell's a lies along x and its b in the plane of x and y, and tensors are listed as xx, yy, zz, yz, xz and xy. The elastic dipole is minus the formation energy's slope in the strain, with the atoms' chemical potentials fixed. The relaxation volume is that energy's slope in the pressure, where 1 Å³ is 6.24 meV/GPa. It's the crystal's change of volume at a fixed number of sites. An atom's listed neighbours are only its nearest, and may leave out bonds that are over about a tenth longer. So these volumes and the series leave out the new site that a vacancy's atom may take elsewhere, which its formation volume and enthalpy would include. A charged defect's values depend on where its electrons go, and have the Fermi level tied to the valence band's top unless they name the conduction band. Where a strain splits either edge, dipoles and slopes take its mean, while the series takes the highest valence state and the lowest conduction one. Under biaxial strain the crystal is a film on the named plane with a free face, and under uniaxial stress a bar along the named direction with free sides, both by linear elasticity. Slopes are for the printed orientation under each equivalent plane or direction. The series takes at each sign the one that lowers the energy most, as if the defect could turn. Each charge is oriented and turned by itself, so the difference of two charges' printed slopes needn't be a level's. The values hold only for the printed form and its copies under the host's symmetry. Any form on an unlike site or along an unlike bond (basal instead of along c, or the reverse) wasn't strained, though it can lie close in energy and have slopes of the other sign.", "notes": ["By the search it can also take the charge -4, +1 and +2, at which it wasn't strained."], "host_crystal": {"space_group": "P6_3mc", "a_b_c_Å": {"HSE06": [2.684, 2.684, 4.357], "DD-r²SCAN": [2.669, 2.669, 4.333], "r²SCAN": [2.691, 2.691, 4.371]}, "volume_per_atom_Å3": {"HSE06": 6.8, "DD-r²SCAN": 6.68, "r²SCAN": 6.85}, "bulk_modulus_GPa": {"HSE06": 228, "DD-r²SCAN": 240, "r²SCAN": 225}, "elastic_constants_in_HSE06_GPa": {"C11": 464, "C12": 128, "C13": 91, "C33": 503, "C44": 150, "C66": 168}, "band_gap_eV": {"HSE06": 9.65, "DD-r²SCAN": 12.01, "r²SCAN": 8.56}, "gap_under_pressure_meV_per_GPa": {"HSE06": 50.0, "DD-r²SCAN": 50.8, "r²SCAN": 49.3, "G₀W₀": 54.0}, "dipole_to_add_per_unit_charge_for_the_conduction_band_in_HSE06_eV": [12.8, 12.8, 8.6, 0.0, 0.0, 0.0]}, "states": [{"charge": 0, "net_spin_μB": 0, "structure_in_HSE06": {"point_group_within_0.1_Å": "m", "in_words": "A site of O, which in the perfect crystal has 4 neighbours at a mean 1.64 Å, is empty, with 2 Be at 2.02 Å and 1 Be at 2.17 Å from its middle. A site of Be, which in the perfect crystal has 4 neighbours at a mean 1.64 Å, is empty, with 3 O at 1.79 Å from its middle. The host's other largest moves are Be by 0.53 Å, Be by 0.38 Å and Be by 0.38 Å.", "nearest_atoms_Å": ["O 1.47 1.60 -0.32", "O -1.47 1.60 -0.32", "O 0.00 0.75 2.06", "Be 1.66 -1.71 0.40", "Be -1.66 -1.71 0.40", "Be 0.00 -0.74 -2.44"]}, "elastic_dipole_eV": {"HSE06": [9.4, 5.7, 7.0, -1.6, 0.0, 0.0], "DD-r²SCAN": [9.5, 5.7, 7.0, -1.6, 0.0, 0.0], "r²SCAN": [8.8, 5.2, 6.6, -1.6, 0.0, 0.0]}, "relaxation_volume_Å3": {"HSE06": 5.2, "DD-r²SCAN": 4.9, "r²SCAN": 4.9}, "slopes_of_the_formation_energy": {"meV_per_%_of_biaxial_strain": {"(0 0 1)": {"HSE06": -126, "DD-r²SCAN": -126, "r²SCAN": -118}}, "meV_per_%_of_strain_under_uniaxial_stress": {"[1 0 0]": {"HSE06": -70, "DD-r²SCAN": -71, "r²SCAN": -67}, "[1 1 0], [0 1 0]": {"HSE06": -36, "DD-r²SCAN": -36, "r²SCAN": -33}}}}, {"charge": -1, "net_spin_μB": 1, "structure_in_HSE06": {"point_group_within_0.04_Å": "m", "in_words": "A site of O, which in the perfect crystal has 4 neighbours at a mean 1.64 Å, is empty, with 3 Be at 1.72 to 1.76 Å from its middle. A site of Be, which in the perfect crystal has 4 neighbours at a mean 1.64 Å, is empty, with 3 O at 1.80 Å from its middle. The largest moments, in μB, are 0.20 on Be, 0.20 on Be and 0.18 on Be.", "nearest_atoms_Å": ["Be 1.41 -1.59 0.30", "Be -1.41 -1.59 0.30", "Be 0.00 -0.76 -2.02", "O 1.48 1.62 -0.32", "O -1.48 1.62 -0.32", "O 0.00 0.76 2.07"]}, "elastic_dipole_eV": {"HSE06": [6.4, 6.1, -0.2, -0.3, 0.0, 0.0], "DD-r²SCAN": [6.4, 6.2, -0.4, -0.3, 0.0, 0.0], "r²SCAN": [6.1, 5.8, -0.9, -0.3, 0.0, 0.0]}, "relaxation_volume_Å3": {"HSE06": 2.9, "DD-r²SCAN": 2.7, "r²SCAN": 2.6}, "relaxation_volume_with_the_Fermi_level_at_the_conduction_band_Å3": {"HSE06": -5.1, "DD-r²SCAN": -5.4, "r²SCAN": -5.3}, "slopes_of_the_formation_energy": {"meV_per_%_of_biaxial_strain": {"(0 0 1)": {"HSE06": -126, "DD-r²SCAN": -127, "r²SCAN": -122}}, "meV_per_%_of_strain_under_uniaxial_stress": {"[1 0 0]": {"HSE06": -49, "DD-r²SCAN": -49, "r²SCAN": -47}, "[1 1 0], [0 1 0]": {"HSE06": -46, "DD-r²SCAN": -47, "r²SCAN": -45}}}}, {"charge": -2, "net_spin_μB": 0, "structure_in_HSE06": {"point_group_within_0.1_Å": "3m", "in_words": "A site of Be, which in the perfect crystal has 4 neighbours at a mean 1.64 Å, is empty, with 3 O at 1.81 Å from its middle. A site of O, which in the perfect crystal has 4 neighbours at a mean 1.64 Å, is empty, with 3 Be at 1.50 Å from its middle.", "nearest_atoms_Å": ["Be 1.22 -0.70 1.33", "Be -1.22 -0.70 1.33", "Be 0.00 1.41 1.33", "O 1.48 -0.85 -1.41", "O -1.48 -0.85 -1.41", "O 0.00 1.71 -1.41"]}, "elastic_dipole_eV": {"HSE06": [7.1, 7.1, -3.8, 0.0, 0.0, 0.0], "DD-r²SCAN": [7.2, 7.2, -3.7, 0.0, 0.0, 0.0], "r²SCAN": [6.9, 6.9, -4.5, 0.0, 0.0, 0.0]}, "relaxation_volume_Å3": {"HSE06": 2.4, "DD-r²SCAN": 2.4, "r²SCAN": 2.2}, "relaxation_volume_with_the_Fermi_level_at_the_conduction_band_Å3": {"HSE06": -13.6, "DD-r²SCAN": -13.9, "r²SCAN": -13.6}, "slopes_of_the_formation_energy": {"meV_per_%_of_biaxial_strain": {"(0 0 1)": {"HSE06": -155, "DD-r²SCAN": -158, "r²SCAN": -153}}, "meV_per_%_of_strain_under_uniaxial_stress": {"[1 0 0], [1 1 0], [0 1 0]": {"HSE06": -58, "DD-r²SCAN": -59, "r²SCAN": -58}}}}], "levels": [{"transition": "(0/-1)", "above_the_valence_band_eV": {"HSE06": 5.49, "DD-r²SCAN": 6.62, "r²SCAN": 4.59}, "growth_of_its_distance_from_the_valence_band_meV_per_GPa": {"HSE06": -14, "DD-r²SCAN": -14, "r²SCAN": -14}, "growth_of_its_distance_from_the_conduction_band_meV_per_GPa": {"HSE06": 64, "DD-r²SCAN": 65, "r²SCAN": 64}}, {"transition": "(-1/-2)", "notes": ["These charges' lowest forms are different centres, on unlike sites, along unlike axes or with their parts exchanged. So this level and its shifts hold only if the defect can move from one to the other."], "above_the_valence_band_eV": {"HSE06": 5.86, "DD-r²SCAN": 7.19, "r²SCAN": 5.13}, "growth_of_its_distance_from_the_valence_band_meV_per_GPa": {"HSE06": -3, "DD-r²SCAN": -2, "r²SCAN": -3}, "growth_of_its_distance_from_the_conduction_band_meV_per_GPa": {"HSE06": 53, "DD-r²SCAN": 53, "r²SCAN": 52}}], "agreement_of_the_methods": "Each of the defect's volumes and slopes has 3 methods. Of the 16 that aren't close to zero, they agree on every sign, and their range is a median 4% of the largest size. They agree on the order of the charges' volumes.", "series_in_HSE06": {"hydrostatic_pressure": {"volume_change_%": [-1.5, 0.0, 1.5], "pressure_GPa": [3.52, 0.0, -3.31], "band_gap_eV": [9.822, 9.65, 9.482], "charge_0": {"change_in_formation_energy_meV": [106, 0, -115], "mean_distance_from_an_empty_site_of_O_to_its_neighbours_Å": [2.052, 2.071, 2.089], "mean_distance_from_an_empty_site_of_Be_to_its_neighbours_Å": [1.769, 1.79, 1.811]}, "charge_-1": {"change_in_formation_energy_meV": [54, 0, -67], "mean_distance_from_an_empty_site_of_O_to_its_neighbours_Å": [1.713, 1.733, 1.754], "mean_distance_from_an_empty_site_of_Be_to_its_neighbours_Å": [1.78, 1.802, 1.823]}, "charge_-2": {"change_in_formation_energy_meV": [43, 0, -56], "mean_distance_from_an_empty_site_of_Be_to_its_neighbours_Å": [1.786, 1.807, 1.828], "mean_distance_from_an_empty_site_of_O_to_its_neighbours_Å": [1.481, 1.498, 1.514]}, "(0/-1)_above_the_valence_band_eV": [5.437, 5.488, 5.536], "(-1/-2)_between_different_centres_above_the_valence_band_eV": [5.851, 5.862, 5.873]}, "biaxial_strain_on_(0 0 1)": {"strain_%": [-2.0, -1.0, 0.0, 1.0, 2.0], "stress_GPa": [-12.24, -5.85, 0.0, 5.35, 10.21], "volume_change_per_unit_strain": 1.64, "band_gap_eV": [9.956, 9.838, 9.65, 9.426, 9.205], "rise_of_the_valence_top_beyond_its_mean_slope_meV": [127, 33, 0, -5, -15], "charge_0": {"change_in_formation_energy_meV": [190, 111, 0, -140, -306], "mean_distance_from_an_empty_site_of_O_to_its_neighbours_Å": [2.024, 2.047, 2.071, 2.094, 2.118], "mean_distance_from_an_empty_site_of_Be_to_its_neighbours_Å": [1.745, 1.767, 1.79, 1.813, 1.836]}, "charge_-1": {"change_in_formation_energy_meV": [65, 78, 0, -135, -288], "mean_distance_from_an_empty_site_of_O_to_its_neighbours_Å": [1.694, 1.713, 1.733, 1.753, 1.773], "mean_distance_from_an_empty_site_of_Be_to_its_neighbours_Å": [1.757, 1.779, 1.802, 1.825, 1.847]}, "charge_-2": {"change_in_formation_energy_meV": [-16, 70, 0, -161, -341], "mean_distance_from_an_empty_site_of_Be_to_its_neighbours_Å": [1.75, 1.778, 1.807, 1.837, 1.867], "mean_distance_from_an_empty_site_of_O_to_its_neighbours_Å": [1.456, 1.477, 1.498, 1.52, 1.543]}, "(0/-1)_above_the_valence_band_eV": [5.364, 5.456, 5.488, 5.493, 5.506], "(-1/-2)_between_different_centres_above_the_valence_band_eV": [5.78, 5.854, 5.862, 5.836, 5.809]}, "uniaxial_stress_along_[1 0 0]_unless_another_is_named": {"strain_%": [-1.0, 0.0, 1.0], "stress_GPa": [-4.33, 0.0, 4.08], "volume_change_per_unit_strain": 0.62, "band_gap_eV": [9.714, 9.65, 9.565], "rise_of_the_valence_top_beyond_its_mean_slope_meV": [18, 0, -1], "charge_0": {"direction": ["[1 1 0]", null, "[1 0 0]"], "change_in_formation_energy_meV": [29, 0, -77], "mean_distance_from_an_empty_site_of_O_to_its_neighbours_Å": [2.063, 2.071, 2.081], "mean_distance_from_an_empty_site_of_Be_to_its_neighbours_Å": [1.782, 1.79, 1.801]}, "charge_-1": {"direction": ["[1 1 0]", null, "[1 0 0]"], "change_in_formation_energy_meV": [23, 0, -55], "mean_distance_from_an_empty_site_of_O_to_its_neighbours_Å": [1.727, 1.733, 1.743], "mean_distance_from_an_empty_site_of_Be_to_its_neighbours_Å": [1.794, 1.802, 1.813]}, "charge_-2": {"change_in_formation_energy_meV": [16, 0, -61], "mean_distance_from_an_empty_site_of_Be_to_its_neighbours_Å": [1.796, 1.807, 1.818], "mean_distance_from_an_empty_site_of_O_to_its_neighbours_Å": [1.49, 1.498, 1.506]}, "(0/-1)_above_the_valence_band_eV": [5.482, 5.488, 5.511], "(-1/-2)_between_different_centres_above_the_valence_band_eV": [5.854, 5.862, 5.856]}}, "run_times": ["HSE06 relaxation and search for lower states of the perfect supercell, in the DFT code (300 atoms): 28 s on one H200.", "HSE06 relaxation and search for lower states, in the DFT code, 3 runs (298 atoms): 20 to 22 s each on one H200.", "HSE06 relaxations and searches for lower states under strain of the perfect supercell, in the DFT code, 4 runs (300 atoms): 34 to 61 s each on one H200.", "HSE06 relaxations and searches for lower states under strain, in the DFT code, 3 runs (298 atoms): 107 to 118 s each on one H200.", "DD-r²SCAN relaxation and search for lower states of the perfect supercell, in the DFT code (300 atoms): 45 s on one H200.", "DD-r²SCAN relaxation and search for lower states, in the DFT code, 3 runs (298 atoms): 31 to 40 s each on one H200.", "r²SCAN relaxation and search for lower states of the perfect supercell, in the DFT code (300 atoms): 181 s on 8 vCPUs (AMD EPYC).", "r²SCAN relaxation and search for lower states, in the DFT code, 3 runs (298 atoms): 122 to 286 s each on 8 vCPUs (AMD EPYC, Intel Xeon)."]}